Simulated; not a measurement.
{"formula": "Hf4IrPd3", "space_group": "Pm", "property": "plasma frequency and Fermi velocity", "method": {"name": "r²SCAN", "program": "The DFT code and BoltzTraP2 26.3.1", "known_error": "In our tests on 28 metals, its plasma frequencies missed the measured ones by 13% in the median and were mostly too high, most of all in the magnets Fe and FeSn, at 1.7 and 2.6 times the measured."}, "notes": ["BoltzTraP2 interpolated the bands from 1028 irreducible k-points. The sums over the Fermi surface are at 300 K, without spin–orbit coupling. The plasma frequency is Drude's, unscreened. All electrons are taken to have one mean free path λ, which isn't calculated. Correlations that make electrons heavier are left out."], "structure": {"cell": {"a": 5.383, "b": 4.408, "c": 6.199, "beta": 89.51}, "sites": [["Hf", "1a", 0, 0, 0], ["Hf", "1a", 0.2292, 0, 0.4974], ["Hf", "1b", 0.5126, 0.5, 0.8587], ["Hf", "1b", 0.7089, 0.5, 0.3413], ["Ir", "1a", 0.5218, 0, 0.1288], ["Pd", "1a", 0.7103, 0, 0.6251], ["Pd", "1b", 0.0241, 0.5, 0.7105], ["Pd", "1b", 0.1941, 0.5, 0.2224]], "relaxed_in": "r²SCAN", "starting_structure": "a guess, made by putting other elements into another crystal's structure, and relaxing or resizing it with learned potentials"}, "values": {"plasma_frequency_eV": 2.97, "rms_fermi_velocity_1e5_m_per_s": 3.01, "resistivity_times_mean_free_path_1e-16_ohm_m2": 18.2, "lowest_plasma_frequency_eV": 2.93, "highest_plasma_frequency_eV": 3.06, "resistivity_times_mean_free_path_along_best_axis_1e-16_ohm_m2": 17.1, "resistivity_times_mean_free_path_along_worst_axis_1e-16_ohm_m2": 20.2}, "ground_state": {"method": "r²SCAN", "program": "dft", "energy_above_hull_meV_per_atom": 1, "magnetic_order": "none"}, "notes_on_the_results": {"notes": ["The plasma frequency is 3.06 eV at 21° from a and 2.93 across that direction, with a root mean square of 2.97. On their own k-mesh, these sums have 0.69 states per eV and atom at the Fermi level.", "The resistivity times λ is 17.1 × 10⁻¹⁶ Ω m² at 23° from a, 17.7 at 18° from [10−1] and 20.2 along b, with a harmonic mean of 18.2."]}, "run_times": {"this_property": ["r²SCAN single point with band energies, 5 runs (8 atoms, 300 k-points): from 15 s (bands at 147 k-points) to 44 s (bands at 1,028 k-points) on 16 vCPUs (AMD EPYC), summing to 2.5 min.", "BoltzTraP2, band interpolation and Boltzmann transport, 3 runs (8 atoms, 6 bands): from 3 s (147 irreducible k-points) to 6 s (1,028 irreducible k-points) on 4 vCPUs (AMD EPYC), summing to 13 s.", "Together these used 41 vCPU-minutes."]}}